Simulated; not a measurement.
{"formula": "RaEuAgS3", "space_group": "C2/m", "property": "plasma frequency and Fermi velocity", "method": {"name": "r²SCAN+rVV10", "program": "The DFT code and BoltzTraP2 26.3.1", "known_error": "In our tests on 28 metals, its plasma frequencies missed the measured ones by 13% in the median and were mostly too high, most of all in the magnets Fe and FeSn, at 1.7 and 2.6 times the measured."}, "notes": ["BoltzTraP2 interpolated the bands from 4222 irreducible k-points. The sums over the Fermi surface are at 300 K, without spin–orbit coupling. The plasma frequency is Drude's, unscreened. All electrons are taken to have one mean free path λ, which isn't calculated. Correlations that make electrons heavier are left out.", "These are the figures of the magnetic order that is given, and can change much with that order.", "The remaining notes are on the crystal's structure and ground state.", "Nearly all the compounds of Ra from which the hull is built are copies of like elements' compounds, so a missing competing phase is likelier than usual.", "r²SCAN can make the volume of a compound of divalent Eu 5% too small."], "caution": "Some of these results are doubtful; see the notes after them.", "structure": {"cell": {"a": 17.372, "b": 4.224, "c": 8.766, "beta": 104.52}, "sites": [["Ag", "4i", 0.0027, 0, 0.7], ["Ra", "4i", 0.3619, 0, 0.9332], ["Eu", "4i", 0.3363, 0, 0.4195], ["S", "2a", 0, 0, 0], ["S", "2d", 0, 0.5, 0.5], ["S", "4i", 0.1661, 0, 0.3638], ["S", "4i", 0.1664, 0, 0.7985]], "relaxed_in": "r²SCAN+rVV10", "starting_structure": "a guess, made by putting other elements into another crystal's structure, with its cell estimated from like compounds, by learned potentials and a fit to DFT's volumes"}, "values": {"plasma_frequency_eV": 0.84, "rms_fermi_velocity_1e5_m_per_s": 0.96, "resistivity_times_mean_free_path_1e-16_ohm_m2": 74.2, "lowest_plasma_frequency_eV": 0.63, "highest_plasma_frequency_eV": 0.98, "resistivity_times_mean_free_path_along_best_axis_1e-16_ohm_m2": 57.3, "resistivity_times_mean_free_path_along_worst_axis_1e-16_ohm_m2": 128, "spin_polarisation_of_current_percent": 97}, "ground_state": {"method": "r²SCAN+rVV10", "program": "dft", "energy_above_hull_meV_per_atom": 29, "magnetic_order": "ferromagnetic", "kind_of_order_is_decided_in_this_method": false}, "notes_on_the_results": {"notes": ["The plasma frequency is 0.98 eV at 4° from the normal to the bc plane, 0.86 along b and 0.63 at 4° from c, with a root mean square of 0.84.", "The resistivity times λ is 57.3 × 10⁻¹⁶ Ω m² at 5° from the normal to the bc plane, 65.9 along b and 128 at 5° from c, with a harmonic mean of 74.2.", "The mean plasma frequency is 0.83 eV for the majority spin and 0.09 eV for the minority spin, which add in squares. In these sums the two spins have 0.74 and 0.01 states per eV and atom, with root-mean-square velocities of 0.96 and 0.80 × 10⁵ m/s. With one relaxation time, the current's spin polarisation is 97%, in favour of the majority spin.", "r²SCAN+rVV10 puts europium's filled 4f states too high, so the real crystal may be a semiconductor, with no Fermi surface.", "The remaining notes are on the crystal's structure and ground state.", "The magnetic order is undecided, since the lowest states are too close to rank with confidence.", "r²SCAN puts europium's filled 4f states too high, which often closes a gap, and then makes its magnetic order unreliable. In that functional the crystal's electrons nearly fill whole bands, so the real one may well be a semiconductor.", "r²SCAN+rVV10 can choose the wrong magnetic order in a metal."]}, "run_times": {"this_property": ["r²SCAN+rVV10 single point with band energies, 20 runs (12 atoms, 288 k-points, spin-polarised): from 95 s (bands at 80 k-points) to 6.8 min (bands at 469 k-points) on 16 vCPUs, summing to 88 min.", "BoltzTraP2, band interpolation and Boltzmann transport, 4 runs (12 atoms, 10 bands): from 4 s (181 irreducible k-points) to 9 s (1,352 irreducible k-points) on 4 vCPUs (AMD EPYC), summing to 23 s.", "BoltzTraP2, band interpolation and Boltzmann transport (12 atoms, 10 bands, 4,222 irreducible k-points): 49 s on 32 vCPUs (AMD EPYC).", "Together these used 24 vCPU-hours."]}}